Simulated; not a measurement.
{"property": "binding of a point defect to a dislocation", "host": "Cu", "host_structure": "fcc", "dislocation": "1/2⟨110⟩ 60° dislocation", "burgers_vector": "1/2⟨110⟩, 2.52 Å long", "line": "⟨110⟩", "glide_plane": "{111}", "defect": "Ga in place of Cu", "series": ["Substitutes for Cu, and its vacancy, at the 1/2⟨110⟩ 60° dislocation in Cu, by defect", "Ga in place of Cu at the dislocations of Cu, by dislocation", "Substitutional Ga at the 1/2⟨110⟩ 60° dislocation in fcc elements, by host"], "definition": "The defect's energy in the perfect crystal less that at its best place found at the core, each over the same cell without it, so that a positive value means attraction. The defect is defined by the atoms added and removed, and may take any shape.", "cell": "A periodic cell of 630 atoms, 7.6 Å long along the line, has two straight dislocations of opposite sign. Each lies 22 Å from the nearest other, and the cell was strained to cancel its mean normal stresses across the line, which leaves shear stresses of up to 0.9 GPa. Like dislocations repeat every 38 Å on a glide plane, which makes a split or spread core narrower than a lone one. One dislocation takes the defect.", "method": "Plane-wave PAW DFT in our DFT code, at 0 K, with no vibrations or spin–orbit coupling. Every run has a cutoff of 330 eV (the middle of its fade, and below the program's default for many elements), with our DFT code's larger frozen core for Cu, and Gaussian smearing of 0.25 eV. PBEsol relaxed the structures, at its own lattice. The values in r²SCAN and RPBE are single points on those, scaled to each one's own volume. Each supercell's energy follows our DFT code's search for lower electronic states, magnetic ones included. The reference is a perfect supercell of 243 atoms with the same length along the line. Forces are under 0.02 eV/Å, with the atoms over 10 Å across the line from the defect held, on a 1×1×2 k-mesh that is shifted by a quarter step. Half-shifted meshes of 2×3×8 and 3×3×8 in the two cells, run from the same moments with no new search, change PBEsol's binding by -0.09 eV, which is added to each method's value. They also decide between places within 0.08 eV.", "search": "At the core the learned potential PET-MAD made 42 relaxations, from unlike sites and from random leaps. DFT relaxed 4 structures: the lowest of those and some sites picked for their strain or bonding. The perfect crystal was searched likewise, with 1 in DFT.", "known_errors": "This kind of calculation narrowly missed its check against measurements. r²SCAN gave 9 of 13 bindings within a factor of 1.5 (median error 18%), while H in Al, N in Fe, O in Ta and Ag in Al were 36 to 70% too weak. Differences between like cases had 13 of 16 signs right, but a median error of 53%, where 50% was allowed. That covers only the hosts Al, Fe, Ni, Cu, Ag, Ta and W. In a test with embedded-atom potentials, this cell bound a vacancy 15% more strongly in Al and 26% more strongly in Cu than a cell over twice as wide. In 5 DFT repeats, a line at least half as long again changed the binding by 0.015 eV (3%) on average. In 11 random cases, a search twice as wide and from another seed changed none by over 0.03 eV (3%). On nine bindings in Al, Cu, Mo and W, eight of them in smaller cells, r²SCAN in VASP differed by 0.012 eV (2%) on average, and by at most 0.035 eV (9%). On 27 in Al, Nb and Ta it differed by 0.029 eV (4%) on average, and most for Fe, whose moments differed too: by 0.12 eV (14%) in Ta, and by 0.23 eV in Nb, where our DFT code found no binding. In 58 tests of r²SCAN, PBEsol and RPBE on small cells, these settings gave forces within 0.5% of those at 600 eV with the default cores.", "binding_energy_eV": {"PBEsol": 0.12, "r²SCAN": 0.11, "RPBE": 0.07}, "agreement": "All find attraction. They span 0.05 eV, or 50% of their mean size.", "by_place": {"about": "PBEsol's binding at each unlike place that it relaxed, on the relaxations' mesh, plus the finer meshes' change of the best place's binding. So the other rows can be 0.1 eV off.", "columns": ["x from the core's middle (Å)", "y", "the clean site's volume (% over the crystal's)", "nearest atoms", "binding (eV)"], "rows": [[-3.2, 1.3, 5.9, "13 Cu at 2.46–3.01 Å", 0.12], [-0.9, 1.3, 4.6, "12 Cu at 2.46–2.69 Å", 0.12], [15.7, -0.4, -0.2, "12 Cu at 2.52–2.56 Å", 0.0, "between the dislocations"], [-3.4, -0.8, -2.9, "11 Cu at 2.42–2.59 Å", -0.03]]}, "structures_in_PBEsol": {"about": "Of the main states. Atoms are given in Å from the guest, with z along the line, and at the core y normal to {111}. The crystal's nearest neighbours are 2.52 Å apart. A Löwdin charge depends on its basis, and suits only a comparison of the two places.", "clean_core": {"atoms_unlike_the_crystal's_by_common_neighbour_analysis_in_2.52_ang_of_line": {"hcp": 6, "other": 5}}, "at_the_core": {"ang_from_the_core's_middle": 3.5, "side": "away from the extra half-plane (stretched)", "clean_site's_Voronoi_volume_percent_over_the_crystal's": 5.9, "nearest_atoms": "13 Cu at 2.46–3.01 Å", "ang_off_its_site": 0.01, "host_atoms_that_moved_over_0.3_bonds": 0, "Lowdin_charge_e": -1.46, "moment_added_to_the_cell_muB": 0.0, "atoms": ["Ga 0.00 0.00 0.00", "Cu -0.12 -2.14 1.22", "Cu -0.81 2.05 -1.19", "Cu -0.12 -2.14 -1.31", "Cu 1.50 2.03 0.10", "Cu -0.01 -0.01 2.53", "Cu -0.01 -0.01 -2.53", "Cu -0.81 2.05 1.35", "Cu 2.36 -0.01 -1.27", "Cu 2.36 -0.01 1.27", "Cu -2.38 0.05 -1.27", "Cu -2.38 0.05 1.27", "Cu 1.95 -2.12 -0.06", "Cu -2.18 -2.08 -0.04", "Cu 1.49 2.02 -2.43", "Cu 1.49 2.02 2.62", "Cu -3.09 2.12 0.07"]}, "in_the_perfect_crystal": {"nearest_atoms": "12 Cu at 2.53–2.54 Å", "ang_off_its_site": 0.0, "host_atoms_that_moved_over_0.3_bonds": 0, "Lowdin_charge_e": -1.5, "moment_added_to_the_cell_muB": 0.0, "atoms": ["Ga 0.00 0.00 0.00", "Cu 0.00 0.00 -2.53", "Cu 0.00 0.00 2.53", "Cu -0.74 2.08 1.27", "Cu 0.74 -2.08 -1.27", "Cu 1.47 2.07 0.00", "Cu -1.47 -2.08 0.00", "Cu -2.20 0.00 1.27", "Cu 2.20 0.00 -1.27", "Cu -2.20 0.00 -1.27", "Cu -0.73 2.08 -1.27", "Cu 2.20 0.00 1.27", "Cu 0.74 -2.08 1.27", "Cu -1.46 -2.06 -2.52", "Cu 1.46 2.06 2.52", "Cu 1.46 2.06 -2.53", "Cu -1.46 -2.06 2.53", "Cu -2.92 2.06 0.00", "Cu 2.92 -2.06 0.00"]}}, "run_times": ["PBEsol relaxation of the host alone in the dipole's cell, with a search for lower electronic states, in our DFT code (630 atoms): 127 s on one H100.", "a search of a defect's sites and shapes, with the learned potential PET-MAD, 2 runs (243 to 630 atoms): 119 to 154 s each on 16 vCPUs (AMD EPYC).", "PBEsol relaxation of the defect in the dipole's cell, with a search for lower electronic states, in our DFT code, 4 runs (630 atoms): 119 to 121 s each on one H100.", "PBEsol single point of the host alone in the dipole's cell, on a finer mesh, in our DFT code (630 atoms): 132 s on one H100.", "PBEsol single point of the defect in the dipole's cell, on a finer mesh, in our DFT code, 2 runs (630 atoms): 244 to 248 s each on one H100.", "r²SCAN single point of the defect in the dipole's cell, with a search for lower electronic states, in our DFT code (630 atoms): 186 s on one H100.", "r²SCAN single point of the host alone in the dipole's cell, with a search for lower electronic states, in our DFT code (630 atoms): 168 s on one H200.", "RPBE single point of the defect in the dipole's cell, with a search for lower electronic states, in our DFT code (630 atoms): 112 s on one H100.", "RPBE single point of the host alone in the dipole's cell, with a search for lower electronic states, in our DFT code (630 atoms): 108 s on one H200.", "PBEsol relaxation of the host alone in the perfect supercell, with a search for lower electronic states, in our DFT code (243 atoms): 452 s on 16 vCPUs (AMD EPYC).", "PBEsol relaxation of the defect in the perfect supercell, with a search for lower electronic states, in our DFT code (243 atoms): 494 s on 16 vCPUs (AMD EPYC).", "PBEsol single point of the host alone in the perfect supercell, on a finer mesh, in our DFT code (243 atoms): 25 s on one H100.", "PBEsol single point of the defect in the perfect supercell, on a finer mesh, in our DFT code (243 atoms): 22 s on one H100.", "r²SCAN single point of the defect in the perfect supercell, with a search for lower electronic states, in our DFT code (243 atoms): 29 s on one H100.", "r²SCAN single point of the host alone in the perfect supercell, with a search for lower electronic states, in our DFT code (243 atoms): 711 s on 16 vCPUs (AMD EPYC).", "RPBE single point of the defect in the perfect supercell, with a search for lower electronic states, in our DFT code (243 atoms): 19 s on one H100.", "RPBE single point of the host alone in the perfect supercell, with a search for lower electronic states, in our DFT code (243 atoms): 420 s on 16 vCPUs (AMD EPYC)."]}